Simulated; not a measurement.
{"material": "Im-3m Cs(110) on P6₃mc InN(11-20)", "family": "metals on semiconductors and insulators", "design": {"substrate": "InN", "film": "Cs", "fit": 1}, "method": "One abrupt interface between two stoichiometric slabs in vacuum, at 0 K, with the film strained to the substrate. Indices are on the axes of each space group's standard setting. Each crystal was relaxed beforehand in r²SCAN+rVV10 in VASP. The learned potential PET-MAD ranked its faces and endings, and with D3 chose the arrangement, and but for magnetic metals and some other magnets set the film's thinning and inner displacements and each slab's far face, which DFT holds as they are. r²SCAN+rVV10 in our DFT code (PAW, 480 eV, dipole correction) relaxed up to 6 Å on each side of the interface, and the same atoms of each slab alone, for up to three pairs of endings. The values are those of the pair with the highest work of separation less the cost of its two cuts, which is the potential's less what the bare slabs gain in DFT. Band edges are those of the unstrained bulk crystals in HSE06, plus any spin–orbit shift from r²SCAN in VASP, lined up by the atoms' potentials in each slab's middle, and followed to the interface along any field there.", "check_against_measurements": {"summary": "The barriers were compared with published measurements on 249 pairs, whatever face was measured and with a pair's two barriers related by its measured gap, and were 0.45 eV off for electrons and 0.53 for holes (root mean square), with the largest misses on wide gaps. Their differences between two substrates under one metal beat predicting none, though for electrons only narrowly without the gaps of over 5 eV, but those between two metals on one substrate didn't: they were 0.44 eV off against 0.38, though 70% of those measured at 0.2 eV or more had the right sign. The works were compared with those of 62 pairs, mostly from liquid drops on ceramics or glass and then raised by 28% (the median by which the solid metals' calculated surface energies exceed their liquids' measured surface tensions), and were 0.76 J/m² too high on average, most of all on nitrides, SiC and diamond, and their differences were worse than predicting none (1.04 against 0.54 J/m²). The dipole is unchecked. Where two metals' barriers were calculated to differ by 0.65 eV or more, the measured difference was typically a third of that, so a ranking of metals is the calculation's, and may not hold in real contacts. The 25 electron barriers that were calculated at 0.6 eV or less, with 1.5 eV or more for holes, were 0.5 eV too low on average. About a fifth of the library was added after this comparison: most of its magnets, ordered alloys and semimetals, every crystal of over 24 atoms, and those with Pr, Nd or a noble gas. Eleven electron barriers with those metals, seven of them Cr's, were then 0.77 eV off, or 0.43 without Cr on BN, which was 2.2 eV too low. Three more were stopped unfinished.", "properties": {"electron barrier": {"bar": "missed, with an error in a change of substrate of 0.63 eV, against a bar of 0.40 and 1.31 for predicting no change", "least_change_taken_as_resolved": "0.65 eV"}, "hole barrier": {"bar": "missed, with an error in a change of substrate of 0.80 eV, against a bar of 0.40 and 1.71 for predicting no change", "least_change_taken_as_resolved": "0.8 eV"}}, "failed": {"a barrier's change between two metals on one substrate": "an error of 0.44 eV, against a bar of 0.40 and 0.38 for predicting no change", "work of separation": "an error in a change of 1.04 J/m², against a bar of 0.45 and 0.54 for predicting no change"}}, "known_limit": "Against measurements of liquid metals on crystals with a gap, this method's works of separation did worse than predicting no change. They are those of ideal, clean faces, and can be many times the measured ones, above all on diamond, SiC and nitrides.", "warnings": ["Nothing tests how far the two crystals would react in time, or whether this interface could be grown. Other faces, endings or oxygen contents can give very different values."], "caution": "Some of these results are doubtful; see the notes after them.", "substrate": {"formula": "InN", "space_group": "P6_3mc", "lattice_lengths_A": [3.54, 3.54, 5.723], "face": "(11-20)", "cells_in_the_ending": 1, "outer_planes_before_relaxing": "In₂N₂, In₂N₂ at 1.8 Å", "on_the_relaxed_bare_face": "each element's outermost atom lies at a depth of 0.0 Å for N and 0.2 Å for In", "hse06_gap_eV": 0.68, "r2scan_rvv10_gap_without_spin_orbit_coupling_eV": 0.04, "spin_orbit_coupling_included": true, "bare_ionisation_energy_eV": 5.95, "bare_electron_affinity_eV": 5.27}, "film": {"formula": "Cs", "space_group": "Im-3m", "lattice_lengths_A": [6.161, 6.161, 6.161], "face": "(110)", "cells_in_the_ending": 1, "outer_planes_before_relaxing": "Cs, Cs at 4.4 Å", "note": "The lattice lengths are the unstrained crystal's, and the bare levels the strained film's.", "bare_work_function_eV": 2.19}, "fit": "4 cells of Cs(110) on 3 of InN(11-20), with [001] along [1-100], in 105.3 Å² and 168 atoms; the film is strained by −0.5% and −1.5% in the plane and +0.7% along its normal", "values": {"electron_barrier_eV": -0.97, "hole_barrier_eV": 1.65, "work_of_separation_J_per_m2": 0.83, "shortest_distance_across_A": 2.82, "interface_dipole_eV": -2.11}, "standard_errors": {"electron_barrier_eV": 0.97, "hole_barrier_eV": 0.97, "interface_dipole_eV": 0.97}, "definitions": {"electron_barrier_eV": "The substrate's conduction edge less the Fermi level.", "hole_barrier_eV": "The Fermi level less the substrate's valence edge.", "work_of_separation_J_per_m2": "The energy to part the interface into two relaxed slabs, with the film still strained.", "shortest_distance_across_A": "The shortest distance between an atom of the substrate and one of the film.", "interface_dipole_eV": "How far joining raises the film's levels against the substrate's, from where a common vacuum level puts them.", "standard_errors": "Rough allowances for tied endings, a field in a slab, charge in r²SCAN's bands or a semimetal's gap on the k-mesh. They aren't statistical, and leave out the method's own error."}, "search": ["the learned potential PET-MAD, with D3's dispersion, relaxed 32 placings, and has a work of separation of 0.78 J/m² for this one", "InN ends, before relaxing and in one cell of its face, in In₂N₂, In₂N₂ at 1.8 Å"], "other_endings": [], "bonding": "shortest distance across 2.82 Å (Cs–N, the film's atom first); contacts within 1.17 times their covalent radii and 0.7 Å of both atoms' shortest: Cs–N 5.7 per nm² at 2.82–3.30 Å, Cs–In 1.9 per nm² at 3.54–3.62 Å", "structure": {"cell_A": [[0.0, 6.132, 0.0], [-17.169, 0.0, 0.0], [0.0, 0.0, 46.08]], "symbols": "In In N N In In N N In In N N In In N N In In N N In In N N In In N N In In N N In In N N In In N N In In N N In In N N In In N N In In N N In In N N In In N N In In N N In In N N In In N N In In N N In In N N In In N N In In N N In In N N In In N N In In N N In In N N In In N N In In N N In In N N In In N N In In N N In In N N In In N N In In N N In In N N In In N N In In N N In In N N Cs Cs Cs Cs Cs Cs Cs Cs Cs Cs Cs Cs", "substrate_atoms": 156, "positions_from_the_learned_potential_A": [[-11.57, 3.88, 6.99], [-8.71, 2.25, 6.99], [-7.87, 4.13, 6.74], [-10.73, 2.0, 6.74], [-11.44, 0.99, 8.49], [-8.57, 5.14, 8.49], [-7.88, 1.03, 8.54], [-10.74, 5.1, 8.54], [-11.44, 4.08, 10.33], [-8.58, 2.05, 10.33], [-7.89, 4.1, 10.29], [-10.75, 2.03, 10.29], [-11.44, 1.02, 12.07], [-8.57, 5.11, 12.07], [-7.88, 1.02, 12.07], [-10.74, 5.11, 12.07], [-11.44, 4.09, 13.84], [-8.57, 2.04, 13.84], [-7.88, 4.09, 13.84], [-10.74, 2.04, 13.84], [-11.44, 1.02, 15.61], [-8.57, 5.11, 15.61], [-7.88, 1.02, 15.61], [-10.74, 5.11, 15.61], [-11.44, 4.09, 17.38], [-8.57, 2.04, 17.38], [-7.88, 4.09, 17.38], [-10.74, 2.04, 17.38], [-11.44, 1.02, 19.15], [-8.57, 5.11, 19.15], [-7.88, 1.02, 19.15], [-10.74, 5.11, 19.15], [-11.44, 4.09, 20.92], [-8.57, 2.04, 20.92], [-7.88, 4.09, 20.92], [-10.74, 2.04, 20.92], [-11.44, 1.02, 22.69], [-8.57, 5.11, 22.69], [-7.88, 1.02, 22.69], [-10.74, 5.11, 22.69], [-11.46, 4.08, 24.4], [-8.57, 2.06, 24.4], [-7.9, 4.11, 24.51], [-10.75, 2.04, 24.49], [-11.45, 0.97, 26.2], [-8.56, 5.18, 26.25], [-7.89, 1.08, 26.24], [-10.74, 5.09, 26.23], [-11.63, 3.83, 27.66], [-8.77, 2.37, 27.66], [-7.87, 4.21, 28.08], [-10.77, 1.96, 28.04], [-5.85, 3.88, 6.99], [-2.99, 2.25, 6.99], [-2.15, 4.13, 6.74], [-5.01, 2.0, 6.74], [-5.71, 0.99, 8.49], [-2.85, 5.14, 8.49], [-2.15, 1.03, 8.54], [-5.01, 5.1, 8.54], [-5.72, 4.08, 10.33], [-2.86, 2.05, 10.33], [-2.17, 4.1, 10.29], [-5.03, 2.03, 10.29], [-5.71, 1.02, 12.07], [-2.85, 5.11, 12.07], [-2.16, 1.02, 12.07], [-5.02, 5.11, 12.07], [-5.71, 4.09, 13.84], [-2.85, 2.04, 13.84], [-2.16, 4.09, 13.84], [-5.02, 2.04, 13.84], [-5.71, 1.02, 15.61], [-2.85, 5.11, 15.61], [-2.16, 1.02, 15.61], [-5.02, 5.11, 15.61], [-5.71, 4.09, 17.38], [-2.85, 2.04, 17.38], [-2.16, 4.09, 17.38], [-5.02, 2.04, 17.38], [-5.71, 1.02, 19.15], [-2.85, 5.11, 19.15], [-2.16, 1.02, 19.15], [-5.02, 5.11, 19.15], [-5.71, 4.09, 20.92], [-2.85, 2.04, 20.92], [-2.16, 4.09, 20.92], [-5.02, 2.04, 20.92], [-5.71, 1.02, 22.69], [-2.85, 5.11, 22.69], [-2.16, 1.02, 22.69], [-5.02, 5.11, 22.69], [-5.73, 4.07, 24.39], [-2.86, 2.02, 24.48], [-2.18, 4.07, 24.49], [-5.04, 2.03, 24.49], [-5.69, 0.98, 26.25], [-2.9, 5.05, 26.28], [-2.25, 0.98, 26.29], [-5.06, 5.08, 26.21], [-5.84, 3.77, 27.65], [-2.95, 1.82, 28.25], [-2.32, 3.99, 28.08], [-5.14, 1.9, 28.12], [-0.12, 3.88, 6.99], [-14.43, 2.25, 6.99], [-13.6, 4.13, 6.74], [-16.46, 2.0, 6.74], [-17.16, 0.99, 8.49], [-14.3, 5.14, 8.49], [-13.6, 1.03, 8.54], [-16.46, 5.1, 8.54], [-17.17, 4.08, 10.33], [-14.3, 2.05, 10.33], [-13.61, 4.1, 10.29], [-16.47, 2.03, 10.29], [-17.16, 1.02, 12.07], [-14.3, 5.11, 12.07], [-13.6, 1.02, 12.07], [-16.46, 5.11, 12.07], [-17.16, 4.09, 13.84], [-14.3, 2.04, 13.84], [-13.6, 4.09, 13.84], [-16.46, 2.04, 13.84], [-17.16, 1.02, 15.61], [-14.3, 5.11, 15.61], [-13.6, 1.02, 15.61], [-16.46, 5.11, 15.61], [-17.16, 4.09, 17.38], [-14.3, 2.04, 17.38], [-13.6, 4.09, 17.38], [-16.46, 2.04, 17.38], [-17.16, 1.02, 19.15], [-14.3, 5.11, 19.15], [-13.6, 1.02, 19.15], [-16.46, 5.11, 19.15], [-17.16, 4.09, 20.92], [-14.3, 2.04, 20.92], [-13.6, 4.09, 20.92], [-16.46, 2.04, 20.92], [-17.16, 1.02, 22.69], [-14.3, 5.11, 22.69], [-13.6, 1.02, 22.69], [-16.46, 5.11, 22.69], [-0.02, 4.07, 24.41], [-14.33, 2.06, 24.4], [-13.63, 4.11, 24.53], [-16.49, 2.02, 24.51], [-0.11, 0.96, 26.24], [-14.36, 5.2, 26.26], [-13.61, 1.08, 26.26], [-16.51, 5.08, 26.26], [-0.31, 3.85, 27.71], [-14.54, 2.38, 27.64], [-13.62, 4.22, 28.09], [-16.52, 2.0, 28.02], [-8.18, 1.14, 39.34], [-8.18, 4.21, 34.96], [-6.92, 0.41, 29.98], [-16.76, 1.14, 39.34], [-16.76, 4.21, 34.96], [-17.09, 0.79, 30.51], [-12.47, 4.21, 39.34], [-12.47, 1.14, 34.96], [-12.36, 0.42, 29.97], [-3.88, 4.21, 39.34], [-3.89, 1.14, 34.96], [-3.28, 4.46, 30.69]], "relaxed_positions_A": [[-11.57, 3.88, 6.99], [-8.71, 2.25, 6.99], [-7.87, 4.13, 6.74], [-10.73, 2.0, 6.74], [-11.44, 0.99, 8.49], [-8.57, 5.14, 8.49], [-7.88, 1.03, 8.54], [-10.74, 5.1, 8.54], [-11.44, 4.08, 10.33], [-8.58, 2.05, 10.33], [-7.89, 4.1, 10.29], [-10.75, 2.03, 10.29], [-11.44, 1.02, 12.07], [-8.57, 5.11, 12.07], [-7.88, 1.02, 12.07], [-10.74, 5.11, 12.07], [-11.44, 4.09, 13.84], [-8.57, 2.04, 13.84], [-7.88, 4.09, 13.84], [-10.74, 2.04, 13.84], [-11.44, 1.02, 15.61], [-8.57, 5.11, 15.61], [-7.88, 1.02, 15.61], [-10.74, 5.11, 15.61], [-11.44, 4.09, 17.38], [-8.57, 2.04, 17.38], [-7.88, 4.09, 17.38], [-10.74, 2.04, 17.38], [-11.44, 1.02, 19.15], [-8.57, 5.11, 19.15], [-7.88, 1.02, 19.15], [-10.74, 5.11, 19.15], [-11.44, 4.09, 20.92], [-8.57, 2.04, 20.92], [-7.88, 4.09, 20.92], [-10.74, 2.04, 20.92], [-11.44, 1.02, 22.69], [-8.57, 5.11, 22.69], [-7.88, 1.02, 22.69], [-10.74, 5.11, 22.69], [-11.45, 4.08, 24.42], [-8.57, 2.06, 24.42], [-7.89, 4.11, 24.49], [-10.74, 2.04, 24.48], [-11.44, 0.98, 26.22], [-8.55, 5.18, 26.26], [-7.88, 1.07, 26.25], [-10.72, 5.09, 26.23], [-11.58, 3.87, 27.74], [-8.74, 2.34, 27.71], [-7.84, 4.2, 28.09], [-10.77, 1.96, 28.06], [-5.85, 3.88, 6.99], [-2.99, 2.25, 6.99], [-2.15, 4.13, 6.74], [-5.01, 2.0, 6.74], [-5.71, 0.99, 8.49], [-2.85, 5.14, 8.49], [-2.15, 1.03, 8.54], [-5.01, 5.1, 8.54], [-5.72, 4.08, 10.33], [-2.86, 2.05, 10.33], [-2.17, 4.1, 10.29], [-5.03, 2.03, 10.29], [-5.71, 1.02, 12.07], [-2.85, 5.11, 12.07], [-2.16, 1.02, 12.07], [-5.02, 5.11, 12.07], [-5.71, 4.09, 13.84], [-2.85, 2.04, 13.84], [-2.16, 4.09, 13.84], [-5.02, 2.04, 13.84], [-5.71, 1.02, 15.61], [-2.85, 5.11, 15.61], [-2.16, 1.02, 15.61], [-5.02, 5.11, 15.61], [-5.71, 4.09, 17.38], [-2.85, 2.04, 17.38], [-2.16, 4.09, 17.38], [-5.02, 2.04, 17.38], [-5.71, 1.02, 19.15], [-2.85, 5.11, 19.15], [-2.16, 1.02, 19.15], [-5.02, 5.11, 19.15], [-5.71, 4.09, 20.92], [-2.85, 2.04, 20.92], [-2.16, 4.09, 20.92], [-5.02, 2.04, 20.92], [-5.71, 1.02, 22.69], [-2.85, 5.11, 22.69], [-2.16, 1.02, 22.69], [-5.02, 5.11, 22.69], [-5.72, 4.07, 24.4], [-2.85, 2.02, 24.5], [-2.18, 4.07, 24.47], [-5.03, 2.03, 24.48], [-5.67, 0.99, 26.26], [-2.87, 5.05, 26.29], [-2.24, 0.98, 26.3], [-5.04, 5.08, 26.21], [-5.8, 3.77, 27.67], [-2.9, 1.78, 28.31], [-2.31, 3.96, 28.05], [-5.1, 1.89, 28.13], [-0.12, 3.88, 6.99], [-14.43, 2.25, 6.99], [-13.6, 4.13, 6.74], [-16.46, 2.0, 6.74], [-17.16, 0.99, 8.49], [-14.3, 5.14, 8.49], [-13.6, 1.03, 8.54], [-16.46, 5.1, 8.54], [-17.17, 4.08, 10.33], [-14.3, 2.05, 10.33], [-13.61, 4.1, 10.29], [-16.47, 2.03, 10.29], [-17.16, 1.02, 12.07], [-14.3, 5.11, 12.07], [-13.6, 1.02, 12.07], [-16.46, 5.11, 12.07], [-17.16, 4.09, 13.84], [-14.3, 2.04, 13.84], [-13.6, 4.09, 13.84], [-16.46, 2.04, 13.84], [-17.16, 1.02, 15.61], [-14.3, 5.11, 15.61], [-13.6, 1.02, 15.61], [-16.46, 5.11, 15.61], [-17.16, 4.09, 17.38], [-14.3, 2.04, 17.38], [-13.6, 4.09, 17.38], [-16.46, 2.04, 17.38], [-17.16, 1.02, 19.15], [-14.3, 5.11, 19.15], [-13.6, 1.02, 19.15], [-16.46, 5.11, 19.15], [-17.16, 4.09, 20.92], [-14.3, 2.04, 20.92], [-13.6, 4.09, 20.92], [-16.46, 2.04, 20.92], [-17.16, 1.02, 22.69], [-14.3, 5.11, 22.69], [-13.6, 1.02, 22.69], [-16.46, 5.11, 22.69], [-0.02, 4.07, 24.43], [-14.32, 2.07, 24.42], [-13.62, 4.12, 24.51], [-16.49, 2.02, 24.5], [-0.09, 0.96, 26.25], [-14.34, 5.19, 26.28], [-13.6, 1.07, 26.25], [-16.5, 5.07, 26.27], [-0.28, 3.83, 27.75], [-14.47, 2.36, 27.71], [-13.6, 4.24, 28.12], [-16.47, 1.99, 28.02], [-8.11, 1.16, 39.37], [-8.11, 4.23, 34.99], [-6.91, 0.37, 30.02], [-16.69, 1.16, 39.37], [-16.7, 4.23, 34.99], [-16.97, 0.62, 30.43], [-12.4, 4.23, 39.37], [-12.4, 1.16, 34.99], [-12.28, 0.41, 30.09], [-3.82, 4.23, 39.37], [-3.82, 1.16, 34.99], [-3.32, 4.5, 30.63]], "largest_force_eV_per_A": 0.074}, "notes_on_the_results": {"warnings": ["r²SCAN all but closes InN's gap, so its edges are less sure.", "The Fermi level has reached r²SCAN's own conduction band, whose carriers hold it back, so the barriers are less sure. The edges are read just behind the relaxed atoms.", "A negative barrier's size isn't reliable, since the edges were corrected after the charge had settled, and the k-mesh misses the band's extremum. It means that there is little or no barrier, and that the other is about the gap.", "The joined cell has rearranged, moving an atom of Cs in Cs by 2.4 Å, and another search could end elsewhere."]}, "run_times": ["structure search with the learned potential PET-MAD and D3 (168 atoms): 485 s on 16 vCPUs (AMD EPYC).", "r²SCAN+rVV10 potentials and edges of a bulk crystal in our DFT code (4 atoms): 4 s on 16 vCPUs (AMD EPYC).", "HSE06 band edges of a bulk crystal in our DFT code (4 atoms): 6 s on 16 vCPUs (AMD EPYC).", "r²SCAN+rVV10 relaxation of a slab in our DFT code, 2 runs (12 to 168 atoms): 36 to 5,109 s each on 16 vCPUs (Intel Xeon).", "r²SCAN+rVV10 single point of a slab in our DFT code (168 atoms): 661 s on 60 vCPUs (Intel Xeon).", "r²SCAN+rVV10 relaxation of a slab in our DFT code (156 atoms): 310 s on 16 vCPUs (Intel Xeon).", "r²SCAN+rVV10 single point of a slab in our DFT code (156 atoms): 210 s on 16 vCPUs (Intel Xeon).", "r²SCAN+rVV10 single point of a slab in our DFT code (12 atoms): 49 s on 16 vCPUs (Intel Xeon)."]}